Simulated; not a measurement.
{"material": "P-3m1 MgI₂(0001) on Pnma YScO₃(110)", "family": "junctions of semiconductors and insulators", "design": {"substrate": "YScO3", "film": "MgI2", "fit": 1}, "method": "One abrupt interface between two stoichiometric slabs in vacuum, at 0 K, with the film strained to the substrate. Indices are on the axes of each space group's standard setting. Each crystal was relaxed beforehand in r²SCAN+rVV10 in VASP. The learned potential PET-MAD ranked its faces and endings, and with D3 chose the arrangement, and but for magnetic metals and some other magnets set the film's thinning and inner displacements and each slab's far face, which DFT holds as they are. r²SCAN+rVV10 in our DFT code (PAW, 480 eV, dipole correction) relaxed up to 6 Å on each side of the interface, and the same atoms of each slab alone, for up to three pairs of endings. The values are those of the pair with the highest work of separation less the cost of its two cuts, which is the potential's less what the bare slabs gain in DFT. Band edges are those of the unstrained bulk crystals in HSE06, plus any spin–orbit shift from r²SCAN in VASP, lined up by the atoms' potentials in each slab's middle, and followed to the interface along any field there.", "check_against_measurements": {"summary": "The valence offsets were compared with published measurements on 103 pairs, whatever face was measured, and the conduction offsets on 40, many of them derived from measured gaps. They were 0.91 and 0.93 eV off (root mean square). Half of the valence offsets were within 0.38 eV, but 19 missed by over 1 eV, and the worst by 3.9 eV. Sorted afterwards, those with a face that is said to be made neutral by a partly filled plane, or with a warning of a field, did no better than predicting no change, and those with a gap of over 6 eV were about 1.2 eV off. The work and the dipole are unchecked. About a fifth of the library was added after this comparison: most of its magnets, ordered alloys and semimetals, every crystal of over 24 atoms, and those with Pr, Nd or a noble gas.", "properties": {"valence offset": {"bar": "missed, with a mean error in a change of 0.92 eV, against a bar of 0.35 and 1.76 for predicting no change", "least_change_taken_as_resolved": "0.95 eV"}, "conduction offset": {"bar": "missed, with a mean error in a change of 0.70 eV, against a bar of 0.35 and 1.42 for predicting no change", "least_change_taken_as_resolved": "0.95 eV"}}}, "warnings": ["Nothing tests how far the two crystals would react in time, or whether this interface could be grown. Other faces, endings or oxygen contents can give very different values."], "caution": "Some of these results are doubtful; see the notes after them.", "substrate": {"formula": "YScO3", "space_group": "Pnma", "lattice_lengths_A": [5.715, 7.888, 5.417], "face": "(110)", "cells_in_the_ending": 1, "outer_planes_before_relaxing": "Y, O₂ at 0.5 Å, O at 0.9 Å, Sc₂ at 1.5 Å (the cut goes through a plane of YO₃, and leaves it partly filled, with O₂)", "on_the_relaxed_bare_face": "each element's outermost atom lies at a depth of 0.0 Å for Y, 0.1 Å for O and 1.2 Å for Sc", "hse06_gap_eV": 6.3, "r2scan_rvv10_gap_without_spin_orbit_coupling_eV": 5.03, "spin_orbit_coupling_included": true, "bare_ionisation_energy_eV": 5.86, "bare_electron_affinity_eV": -0.44}, "film": {"formula": "MgI2", "space_group": "P-3m1", "lattice_lengths_A": [4.155, 4.155, 6.869], "face": "(0001)", "cells_in_the_ending": 1, "outer_planes_before_relaxing": "I, Mg at 1.7 Å", "on_the_relaxed_bare_face": "each element's outermost atom lies at a depth of 0.0 Å for I and 1.7 Å for Mg", "note": "The lattice lengths are the unstrained crystal's, and the bare levels the strained film's.", "hse06_gap_eV": 4.14, "r2scan_rvv10_gap_without_spin_orbit_coupling_eV": 4.08, "spin_orbit_coupling_included": true, "bare_ionisation_energy_eV": 6.65, "bare_electron_affinity_eV": 2.52}, "fit": "7 cells of MgI₂(0001) on 2 of YScO₃(110), with [1-540] along [001], in 105.5 Å² and 223 atoms; the film is strained by +2.3% and −1.5% in the plane and +0.0% along its normal", "values": {"valence_offset_eV": -0.76, "conduction_offset_eV": -2.93, "work_of_separation_J_per_m2": 0.26, "shortest_distance_across_A": 3.17, "interface_dipole_eV": 0.03, "alignment": "staggered (type II), with the lower conduction edge in MgI₂ and the higher valence edge in YScO₃"}, "standard_errors": {}, "definitions": {"valence_offset_eV": "The film's valence edge less the substrate's.", "conduction_offset_eV": "The film's conduction edge less the substrate's.", "work_of_separation_J_per_m2": "The energy to part the interface into two relaxed slabs, with the film still strained.", "shortest_distance_across_A": "The shortest distance between an atom of the substrate and one of the film.", "interface_dipole_eV": "How far joining raises the film's levels against the substrate's, from where a common vacuum level puts them."}, "search": ["the learned potential PET-MAD, with D3's dispersion, relaxed 64 placings of 2 pairs of endings, and has a work of separation of 0.36 J/m² for this one", "YScO₃ ends, before relaxing and in one cell of its face, in Y, O₂ at 0.5 Å, O at 0.9 Å, Sc₂ at 1.5 Å (the cut goes through a plane of YO₃, and leaves it partly filled, with O₂)", "MgI₂ ends, before relaxing and in one cell of its face, in I, Mg at 1.7 Å"], "other_endings": ["in the same DFT with YScO₃ ending in O₂, YO at 0.7 Å, Sc₂ at 1.4 Å, YO at 2.1 Å (the cut goes through a plane of YO₃, and leaves it partly filled, with O₂), which ranks 0.10 J/m² behind: valence offset +0.52 eV, conduction offset −1.64 eV, dipole −0.40 eV and work of separation 0.26 J/m², with a bare ionisation energy of 7.58 eV for YScO₃ and I–O nearest across (its joined cell's furthest atom, of O, moved 0.58 Å)"], "bonding": "shortest distance across 3.17 Å (I–Y, the film's atom first); contacts within 1.17 times their covalent radii and 0.7 Å of both atoms' shortest: I–Y 2.8 per nm² at 3.17–3.76 Å", "structure": {"cell_A": [[-10.834, 0.0, 0.0], [-5.417, -9.741, 0.0], [0.0, 0.0, 51.2]], "symbols": "Y O O O Sc Sc O Y O O O O Y O Sc Sc O Y O O O O Y O Sc Sc O Y O O O O Y O Sc Sc O Y O O O O Y O Sc Sc O Y O O O O Y O Sc Sc O Y O O O O Y O Sc Sc O Y O O O O Y O Sc Sc O O O Y Y O O O Sc Sc O Y O O O O Y O Sc Sc O Y O O O O Y O Sc Sc O Y O O O O Y O Sc Sc O Y O O O O Y O Sc Sc O Y O O O O Y O Sc Sc O Y O O O O Y O Sc Sc O Y O O O O Y O Sc Sc O O O Y I Mg I I Mg I I Mg I I Mg I I Mg I I Mg I I Mg I I Mg I I Mg I I Mg I I Mg I I Mg I I Mg I I Mg I I Mg I I Mg I I Mg I I Mg I I Mg I I Mg I I Mg I", "substrate_atoms": 160, "positions_from_the_learned_potential_A": [[-10.9, -9.23, 6.56], [-9.96, -1.46, 6.64], [-7.56, -9.45, 6.72], [-6.14, -7.11, 7.06], [-7.95, -7.65, 7.72], [-10.74, -2.87, 7.75], [-9.74, -8.82, 8.31], [-8.34, -0.96, 8.43], [-8.78, -5.99, 8.51], [-6.26, -4.33, 8.84], [-9.17, -3.02, 8.89], [-6.17, -1.46, 8.95], [-5.42, -6.39, 9.04], [-7.1, -8.38, 9.38], [-10.83, -9.44, 10.03], [-8.07, -4.56, 9.81], [-9.19, -0.77, 10.53], [-10.72, -2.82, 10.81], [-10.14, -7.66, 10.85], [-7.08, -6.0, 11.03], [-9.73, -4.8, 11.14], [-7.42, -3.14, 11.34], [-8.02, -8.0, 11.4], [-6.47, -0.26, 11.67], [-8.13, -1.36, 12.23], [-10.83, -6.23, 12.23], [-9.81, -2.44, 12.81], [-8.23, -4.42, 13.09], [-8.83, -9.31, 13.12], [-6.44, -7.69, 13.34], [-9.15, -6.45, 13.44], [-6.12, -4.82, 13.65], [-5.52, -9.72, 13.68], [-7.1, -1.96, 13.97], [-10.83, -3.04, 14.55], [-8.13, -7.91, 14.55], [-9.15, -4.11, 15.13], [-10.73, -6.1, 15.41], [-10.13, -1.25, 15.44], [-7.1, -9.37, 15.66], [-9.81, -8.12, 15.75], [-7.42, -6.5, 15.97], [-8.02, -1.65, 16.0], [-6.44, -3.63, 16.28], [-8.13, -4.71, 16.86], [-10.83, -9.58, 16.86], [-9.81, -5.79, 17.44], [-8.23, -7.77, 17.72], [-8.83, -2.92, 17.75], [-6.44, -1.3, 17.97], [-9.15, -0.06, 18.06], [-6.12, -8.18, 18.28], [-5.52, -3.33, 18.31], [-7.1, -5.31, 18.59], [-10.83, -6.39, 19.17], [-8.13, -1.52, 19.17], [-9.18, -7.49, 19.73], [-10.73, -9.49, 20.01], [-10.13, -4.61, 20.06], [-7.02, -2.95, 20.25], [-9.79, -1.75, 20.36], [-7.44, -0.08, 20.54], [-8.01, -4.92, 20.61], [-6.48, -6.97, 20.87], [-8.12, -8.05, 21.38], [-10.77, -3.19, 21.6], [-9.8, -9.11, 22.02], [-8.12, -1.36, 22.36], [-8.87, -6.28, 22.46], [-6.45, -4.73, 22.51], [-8.96, -3.43, 22.55], [-6.07, -1.75, 22.88], [-5.62, -6.81, 22.97], [-7.01, -8.7, 23.07], [-5.25, -0.08, 23.69], [-8.0, -4.87, 23.67], [-8.83, -0.66, 24.33], [-10.26, -8.01, 24.65], [-7.19, -6.3, 24.72], [-8.19, -8.26, 24.83], [-5.48, -9.23, 6.56], [-4.55, -1.46, 6.64], [-12.98, -9.45, 6.72], [-11.56, -7.11, 7.06], [-13.37, -7.65, 7.72], [-5.33, -2.87, 7.75], [-15.15, -8.82, 8.31], [-2.92, -0.96, 8.43], [-3.36, -5.99, 8.51], [-11.68, -4.33, 8.84], [-3.75, -3.02, 8.89], [-11.59, -1.46, 8.95], [-10.84, -6.39, 9.04], [-12.51, -8.38, 9.38], [-5.42, -9.44, 10.03], [-2.65, -4.56, 9.81], [-3.77, -0.77, 10.53], [-5.3, -2.82, 10.81], [-4.73, -7.66, 10.85], [-12.5, -6.0, 11.03], [-4.32, -4.8, 11.14], [-2.0, -3.14, 11.34], [-13.44, -8.0, 11.4], [-1.05, -0.26, 11.67], [-2.71, -1.36, 12.23], [-5.42, -6.23, 12.23], [-4.39, -2.44, 12.81], [-2.81, -4.42, 13.09], [-14.24, -9.31, 13.12], [-11.86, -7.69, 13.34], [-3.73, -6.45, 13.44], [-11.54, -4.82, 13.65], [-10.94, -9.72, 13.68], [-1.68, -1.96, 13.97], [-5.42, -3.04, 14.55], [-13.54, -7.91, 14.55], [-3.73, -4.11, 15.13], [-5.31, -6.1, 15.41], [-4.71, -1.25, 15.44], [-12.52, -9.37, 15.66], [-15.23, -8.12, 15.75], [-12.84, -6.5, 15.97], [-2.61, -1.65, 16.0], [-11.86, -3.63, 16.28], [-2.71, -4.71, 16.86], [-5.42, -9.58, 16.86], [-4.39, -5.79, 17.44], [-13.64, -7.77, 17.72], [-3.41, -2.92, 17.75], [-1.03, -1.3, 17.97], [-3.73, -0.06, 18.06], [-11.54, -8.18, 18.28], [-10.94, -3.33, 18.31], [-12.52, -5.31, 18.59], [-5.42, -6.39, 19.17], [-2.71, -1.52, 19.17], [-14.6, -7.49, 19.72], [-5.32, -9.49, 20.01], [-4.71, -4.6, 20.06], [-12.43, -2.95, 20.25], [-4.38, -1.75, 20.35], [-2.02, -0.09, 20.54], [-13.43, -4.92, 20.6], [-11.9, -6.97, 20.87], [-13.55, -8.05, 21.39], [-5.35, -3.18, 21.59], [-15.22, -9.12, 22.02], [-2.69, -1.34, 22.38], [-14.3, -6.26, 22.42], [-11.88, -4.72, 22.51], [-3.54, -3.4, 22.56], [-11.47, -1.76, 22.9], [-11.05, -6.78, 22.97], [-12.44, -8.67, 23.09], [-10.64, -0.1, 23.71], [-13.46, -4.88, 23.65], [-3.44, -0.63, 24.35], [-4.81, -8.04, 24.65], [-12.68, -6.29, 24.73], [-13.58, -8.29, 24.9], [-6.07, -8.28, 44.64], [-14.58, -8.74, 43.0], [-10.71, -0.85, 41.34], [-6.04, -8.3, 37.82], [-14.56, -8.76, 36.16], [-10.69, -0.87, 34.5], [-6.02, -8.35, 31.05], [-14.59, -8.79, 29.38], [-10.71, -0.89, 27.64], [-12.26, -2.71, 44.64], [-9.93, -3.17, 43.0], [-11.48, -5.03, 41.34], [-12.24, -2.73, 37.82], [-9.91, -3.19, 36.16], [-11.46, -5.05, 34.5], [-12.19, -2.8, 31.01], [-9.89, -3.25, 29.3], [-11.41, -5.1, 27.68], [-9.94, -9.67, 44.64], [-2.2, -0.39, 43.0], [-3.74, -2.25, 41.34], [-9.91, -9.69, 37.82], [-2.18, -0.41, 36.16], [-3.72, -2.26, 34.5], [-9.94, -9.74, 30.99], [-2.14, -0.54, 29.45], [-3.68, -2.3, 27.66], [-5.29, -4.1, 44.64], [-2.97, -4.57, 43.0], [-4.52, -6.42, 41.34], [-5.27, -4.12, 37.82], [-2.95, -4.59, 36.16], [-4.5, -6.44, 34.5], [-5.22, -4.15, 31.02], [-2.89, -4.61, 29.32], [-4.47, -6.46, 27.71], [-8.39, -1.32, 44.64], [-6.06, -1.78, 43.0], [-7.61, -3.64, 41.34], [-8.37, -1.34, 37.82], [-6.05, -1.8, 36.16], [-7.59, -3.65, 34.5], [-8.34, -1.38, 30.92], [-5.98, -1.92, 29.35], [-7.55, -3.72, 27.63], [-9.16, -5.5, 44.64], [-6.84, -5.96, 43.0], [-8.38, -7.81, 41.34], [-9.14, -5.52, 37.82], [-6.82, -5.98, 36.16], [-8.37, -7.83, 34.5], [-9.09, -5.51, 31.03], [-6.73, -5.96, 29.43], [-8.32, -7.88, 27.92], [-13.03, -6.89, 44.64], [-10.71, -7.35, 43.0], [-12.25, -9.2, 41.34], [-13.01, -6.91, 37.82], [-10.69, -7.37, 36.16], [-12.24, -9.22, 34.5], [-13.02, -6.94, 31.02], [-10.71, -7.31, 29.46], [-12.2, -9.24, 27.7]], "relaxed_positions_A": [[-10.9, -9.23, 6.56], [-9.96, -1.46, 6.64], [-7.56, -9.45, 6.72], [-6.14, -7.11, 7.06], [-7.95, -7.65, 7.72], [-10.74, -2.87, 7.75], [-9.74, -8.82, 8.31], [-8.34, -0.96, 8.43], [-8.78, -5.99, 8.51], [-6.26, -4.33, 8.84], [-9.17, -3.02, 8.89], [-6.17, -1.46, 8.95], [-5.42, -6.39, 9.04], [-7.1, -8.38, 9.38], [-10.83, -9.44, 10.03], [-8.07, -4.56, 9.81], [-9.19, -0.77, 10.53], [-10.72, -2.82, 10.81], [-10.14, -7.66, 10.85], [-7.08, -6.0, 11.03], [-9.73, -4.8, 11.14], [-7.42, -3.14, 11.34], [-8.02, -8.0, 11.4], [-6.47, -0.26, 11.67], [-8.13, -1.36, 12.23], [-10.83, -6.23, 12.23], [-9.81, -2.44, 12.81], [-8.23, -4.42, 13.09], [-8.83, -9.31, 13.12], [-6.44, -7.69, 13.34], [-9.15, -6.45, 13.44], [-6.12, -4.82, 13.65], [-5.52, -9.72, 13.68], [-7.1, -1.96, 13.97], [-10.83, -3.04, 14.55], [-8.13, -7.91, 14.55], [-9.15, -4.11, 15.13], [-10.73, -6.1, 15.41], [-10.13, -1.25, 15.44], [-7.1, -9.37, 15.66], [-9.81, -8.12, 15.75], [-7.42, -6.5, 15.97], [-8.02, -1.65, 16.0], [-6.44, -3.63, 16.28], [-8.13, -4.71, 16.86], [-10.83, -9.58, 16.86], [-9.81, -5.79, 17.44], [-8.23, -7.77, 17.72], [-8.83, -2.92, 17.75], [-6.44, -1.3, 17.97], [-9.15, -0.06, 18.06], [-6.12, -8.18, 18.28], [-5.52, -3.33, 18.31], [-7.1, -5.31, 18.59], [-10.83, -6.39, 19.17], [-8.13, -1.52, 19.17], [-9.18, -7.48, 19.74], [-10.73, -9.48, 20.0], [-10.13, -4.62, 20.08], [-7.03, -2.95, 20.27], [-9.79, -1.75, 20.38], [-7.43, -0.09, 20.55], [-8.01, -4.93, 20.6], [-6.49, -6.97, 20.87], [-8.12, -8.06, 21.36], [-10.78, -3.2, 21.6], [-9.81, -9.1, 22.04], [-8.13, -1.36, 22.36], [-8.86, -6.34, 22.55], [-6.45, -4.75, 22.5], [-8.96, -3.45, 22.56], [-6.09, -1.77, 22.92], [-5.61, -6.81, 22.96], [-7.0, -8.69, 23.05], [-5.27, -0.1, 23.69], [-8.0, -4.87, 23.66], [-8.86, -0.66, 24.34], [-10.34, -8.03, 24.69], [-7.2, -6.25, 24.79], [-8.25, -8.19, 24.73], [-5.48, -9.23, 6.56], [-4.55, -1.46, 6.64], [-12.98, -9.45, 6.72], [-11.56, -7.11, 7.06], [-13.37, -7.65, 7.72], [-5.33, -2.87, 7.75], [-15.15, -8.82, 8.31], [-2.92, -0.96, 8.43], [-3.36, -5.99, 8.51], [-11.68, -4.33, 8.84], [-3.75, -3.02, 8.89], [-11.59, -1.46, 8.95], [-10.84, -6.39, 9.04], [-12.51, -8.38, 9.38], [-5.42, -9.44, 10.03], [-2.65, -4.56, 9.81], [-3.77, -0.77, 10.53], [-5.3, -2.82, 10.81], [-4.73, -7.66, 10.85], [-12.5, -6.0, 11.03], [-4.32, -4.8, 11.14], [-2.0, -3.14, 11.34], [-13.44, -8.0, 11.4], [-1.05, -0.26, 11.67], [-2.71, -1.36, 12.23], [-5.42, -6.23, 12.23], [-4.39, -2.44, 12.81], [-2.81, -4.42, 13.09], [-14.24, -9.31, 13.12], [-11.86, -7.69, 13.34], [-3.73, -6.45, 13.44], [-11.54, -4.82, 13.65], [-10.94, -9.72, 13.68], [-1.68, -1.96, 13.97], [-5.42, -3.04, 14.55], [-13.54, -7.91, 14.55], [-3.73, -4.11, 15.13], [-5.31, -6.1, 15.41], [-4.71, -1.25, 15.44], [-12.52, -9.37, 15.66], [-15.23, -8.12, 15.75], [-12.84, -6.5, 15.97], [-2.61, -1.65, 16.0], [-11.86, -3.63, 16.28], [-2.71, -4.71, 16.86], [-5.42, -9.58, 16.86], [-4.39, -5.79, 17.44], [-13.64, -7.77, 17.72], [-3.41, -2.92, 17.75], [-1.03, -1.3, 17.97], [-3.73, -0.06, 18.06], [-11.54, -8.18, 18.28], [-10.94, -3.33, 18.31], [-12.52, -5.31, 18.59], [-5.42, -6.39, 19.17], [-2.71, -1.52, 19.17], [-14.6, -7.48, 19.73], [-5.31, -9.5, 19.99], [-4.71, -4.61, 20.07], [-12.44, -2.95, 20.27], [-4.37, -1.74, 20.39], [-2.02, -0.09, 20.55], [-13.43, -4.93, 20.59], [-11.9, -6.99, 20.87], [-13.55, -8.06, 21.38], [-5.36, -3.19, 21.6], [-15.22, -9.12, 22.02], [-2.71, -1.35, 22.37], [-14.29, -6.29, 22.44], [-11.89, -4.75, 22.51], [-3.55, -3.41, 22.57], [-11.49, -1.77, 22.92], [-11.06, -6.8, 22.96], [-12.45, -8.68, 23.08], [-10.67, -0.1, 23.69], [-13.47, -4.88, 23.64], [-3.45, -0.61, 24.34], [-4.85, -8.04, 24.67], [-12.72, -6.27, 24.79], [-13.6, -8.27, 24.86], [-6.07, -8.3, 44.72], [-14.58, -8.76, 43.07], [-10.71, -0.88, 41.41], [-6.05, -8.32, 37.89], [-14.56, -8.79, 36.23], [-10.7, -0.9, 34.57], [-6.0, -8.35, 31.06], [-14.57, -8.79, 29.35], [-10.67, -0.9, 27.65], [-12.27, -2.74, 44.72], [-9.94, -3.2, 43.07], [-11.49, -5.05, 41.41], [-12.24, -2.76, 37.89], [-9.92, -3.22, 36.23], [-11.47, -5.07, 34.57], [-12.19, -2.8, 31.03], [-9.88, -3.25, 29.29], [-11.38, -5.1, 27.66], [-9.94, -9.7, 44.72], [-2.2, -0.42, 43.07], [-3.75, -2.27, 41.41], [-9.92, -9.72, 37.89], [-2.18, -0.44, 36.23], [-3.73, -2.29, 34.57], [-9.92, -9.75, 31.01], [-2.12, -0.54, 29.42], [-3.67, -2.31, 27.65], [-5.3, -4.13, 44.72], [-2.98, -4.59, 43.07], [-4.52, -6.45, 41.41], [-5.28, -4.15, 37.89], [-2.96, -4.61, 36.23], [-4.5, -6.46, 34.57], [-5.21, -4.15, 31.04], [-2.9, -4.62, 29.29], [-4.46, -6.46, 27.69], [-8.4, -1.35, 44.72], [-6.07, -1.81, 43.07], [-7.62, -3.66, 41.41], [-8.37, -1.37, 37.89], [-6.05, -1.83, 36.23], [-7.6, -3.68, 34.57], [-8.34, -1.39, 30.96], [-5.99, -1.91, 29.33], [-7.53, -3.72, 27.64], [-9.17, -5.52, 44.72], [-6.85, -5.98, 43.07], [-8.39, -7.84, 41.41], [-9.15, -5.54, 37.89], [-6.83, -6.0, 36.23], [-8.37, -7.85, 34.57], [-9.08, -5.53, 31.04], [-6.72, -5.97, 29.4], [-8.31, -7.89, 27.89], [-13.04, -6.91, 44.72], [-10.71, -7.37, 43.07], [-12.26, -9.23, 41.41], [-13.02, -6.93, 37.89], [-10.7, -7.39, 36.23], [-12.24, -9.25, 34.57], [-13.0, -6.94, 31.03], [-10.69, -7.33, 29.41], [-12.18, -9.25, 27.7]], "largest_force_eV_per_A": 0.051}, "notes_on_the_results": {"warnings": ["YScO₃'s bare levels, and so the dipole, are those of its partly filled plane, and may be far from a real surface's. So may the line-up, where the crystals hardly bond."]}, "run_times": ["structure search with the learned potential PET-MAD and D3 (223 atoms): 616 s on 16 vCPUs (AMD EPYC).", "r²SCAN+rVV10 potentials and edges of a bulk crystal in our DFT code, 2 runs (3 to 20 atoms): 5 to 13 s each on 16 vCPUs (AMD EPYC).", "HSE06 band edges of a bulk crystal in our DFT code (20 atoms): 14 s on 60 vCPUs (AMD EPYC).", "HSE06 band edges of a bulk crystal in our DFT code (3 atoms): 6 s on 16 vCPUs (AMD EPYC).", "r²SCAN+rVV10 relaxation of a slab in our DFT code, 5 runs (63 to 223 atoms): 26 to 2,291 s each on 16 vCPUs (AMD EPYC, Intel Xeon).", "r²SCAN+rVV10 single point of a slab in our DFT code, 5 runs (63 to 223 atoms): 16 to 349 s each on 16 vCPUs (AMD EPYC, Intel Xeon)."]}